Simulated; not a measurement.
{"series": "OH replaced by X (3.4 per nm², or 6 for each (1×1) cell of the unreconstructed face), on hydroxylated bixbyite In₂O₃(111), with 3.4 bridging OH per nm²", "what_changes": "the halogen X", "about": "These values are gathered from the members' own records, and the series may have further members that aren't given here. A pair of members is compared in the methods that have both. The methods disagree on it if two put it in opposite orders, each by more than any stated margin, and it's otherwise too close to tell if one is within that margin. Signs are counted likewise. A percentage is null where the mean size is within the margin. Agreement between methods doesn't show that they're right.", "quantities": [{"quantity": "the mean energy of OH(surface) + HX(g) → X(surface) + H₂O(g), in eV", "methods_and_checks": ["r²SCAN+rVV10, on the lowest structures that a search on learned potentials and DFT's relaxations found. A mean or a change counts from the starting surface. RPBE, rev-vdW-DF2 and HSE06 are single points on the r²SCAN+rVV10 structures and lattice, and of those only rev-vdW-DF2 has dispersion. The cell keeps the untreated lattice, so a modified layer can be strained. Energies have no zero-point, thermal or spin–orbit terms, and none is a barrier. These values haven't been checked against measurements."], "members": [{"member": "F", "note": "The added atoms lie on the surface, and break none of its back bonds.", "r²SCAN+rVV10": -0.3, "RPBE": -0.37, "rev-vdW-DF2": -0.27, "HSE06": -0.33}, {"member": "Cl", "note": "The added atoms lie on the surface, and break none of its back bonds.", "r²SCAN+rVV10": -0.72, "RPBE": -0.58, "rev-vdW-DF2": -0.66, "HSE06": -0.72}, {"member": "Br", "note": "The added atoms lie on the surface, and break none of its back bonds.", "r²SCAN+rVV10": -0.87, "RPBE": -0.67, "rev-vdW-DF2": -0.79, "HSE06": -0.85}], "agreement": {"margin": 0.03, "all methods": {"on_each_member's_sign": {"agree": 3, "disagree": 0}, "on_each_pair's_order": {"agree": 3, "disagree": 0}}, "RPBE against r²SCAN+rVV10": {"on_each_member's_sign": {"agree": 3, "disagree": 0}, "on_each_pair's_order": {"agree": 3, "disagree": 0}, "mean_difference": 0.09, "mean_absolute_difference_as_percent_of_the_mean_size": 21.7, "mean_absolute_difference_in_changes_between_members_as_percent_of_their_mean_size": 47.4}, "rev-vdW-DF2 against r²SCAN+rVV10": {"on_each_member's_sign": {"agree": 3, "disagree": 0}, "on_each_pair's_order": {"agree": 3, "disagree": 0}, "mean_difference": 0.0567, "mean_absolute_difference_as_percent_of_the_mean_size": 9.0, "mean_absolute_difference_in_changes_between_members_as_percent_of_their_mean_size": 8.8}, "HSE06 against r²SCAN+rVV10": {"on_each_member's_sign": {"agree": 3, "disagree": 0}, "on_each_pair's_order": {"agree": 3, "disagree": 0}, "mean_difference": -0.00333, "mean_absolute_difference_as_percent_of_the_mean_size": 2.6, "mean_absolute_difference_in_changes_between_members_as_percent_of_their_mean_size": 8.8}}}, {"quantity": "the rise of the vacuum level over the slab's inside, in eV", "methods_and_checks": ["r²SCAN+rVV10, on the lowest structures that a search on learned potentials and DFT's relaxations found. A mean or a change counts from the starting surface. RPBE, rev-vdW-DF2 and HSE06 are single points on the r²SCAN+rVV10 structures and lattice, and of those only rev-vdW-DF2 has dispersion. The cell keeps the untreated lattice, so a modified layer can be strained. Energies have no zero-point, thermal or spin–orbit terms, and none is a barrier. These values haven't been checked against measurements."], "members": [{"member": "F", "r²SCAN+rVV10": 1.52, "RPBE": 1.46, "rev-vdW-DF2": 1.5, "HSE06": 1.54}, {"member": "Cl", "r²SCAN+rVV10": 1.72, "RPBE": 1.66, "rev-vdW-DF2": 1.64, "HSE06": 1.77}, {"member": "Br", "r²SCAN+rVV10": 1.6, "RPBE": 1.53, "rev-vdW-DF2": 1.49, "HSE06": 1.65}], "agreement": {"margin": 0.03, "all methods": {"on_each_member's_sign": {"agree": 3, "disagree": 0}, "on_each_pair's_order": {"agree": 2, "disagree": 0, "too_close_to_tell": 1}}, "RPBE against r²SCAN+rVV10": {"on_each_member's_sign": {"agree": 3, "disagree": 0}, "on_each_pair's_order": {"agree": 3, "disagree": 0}, "mean_difference": -0.0633, "mean_absolute_difference_as_percent_of_the_mean_size": 3.9, "mean_absolute_difference_in_changes_between_members_as_percent_of_their_mean_size": 5.0}, "rev-vdW-DF2 against r²SCAN+rVV10": {"on_each_member's_sign": {"agree": 3, "disagree": 0}, "on_each_pair's_order": {"agree": 2, "disagree": 0, "too_close_to_tell": 1}, "mean_difference": -0.07, "mean_absolute_difference_as_percent_of_the_mean_size": 4.3, "mean_absolute_difference_in_changes_between_members_as_percent_of_their_mean_size": 45.0}, "HSE06 against r²SCAN+rVV10": {"on_each_member's_sign": {"agree": 3, "disagree": 0}, "on_each_pair's_order": {"agree": 3, "disagree": 0}, "mean_difference": 0.04, "mean_absolute_difference_as_percent_of_the_mean_size": 2.5, "mean_absolute_difference_in_changes_between_members_as_percent_of_their_mean_size": 15.0}}}, {"quantity": "the energy to take off InX₃(g), in eV", "methods_and_checks": ["r²SCAN+rVV10. Each value is one local removal from the lowest structure that a search found, with ligands from within 5 Å. What stays behind was only relaxed, so a value is an upper bound, and can jump by several eV between members with the atom that was within reach and how well its hole heals. All the methods share those structures, so their agreement doesn't make such a jump a trend in etching. None has been checked against a measurement. RPBE, rev-vdW-DF2 and HSE06 are single points on the r²SCAN+rVV10 structures and lattice, and of those only rev-vdW-DF2 has dispersion. The cell keeps the untreated lattice, so a modified layer can be strained. Energies have no zero-point, thermal or spin–orbit terms, and none is a barrier."], "members": [{"member": "F", "note": "Bonds cut: 3 In–O and 6 In–F. It had 3 of its 3 ligands already.", "r²SCAN+rVV10": 7.75, "RPBE": 5.03, "rev-vdW-DF2": 6.58, "HSE06": 6.4}, {"member": "Cl", "note": "Bonds cut: 3 In–O and 6 In–Cl. It had 3 of its 3 ligands already.", "r²SCAN+rVV10": 6.5, "RPBE": 3.25, "rev-vdW-DF2": 5.4, "HSE06": 4.92}, {"member": "Br", "note": "Bonds cut: 3 In–O and 6 In–Br. It had 3 of its 3 ligands already.", "r²SCAN+rVV10": 5.94, "RPBE": 2.52, "rev-vdW-DF2": 4.84, "HSE06": 4.3}], "agreement": {"margin": 0.03, "all methods": {"on_each_member's_sign": {"agree": 3, "disagree": 0}, "on_each_pair's_order": {"agree": 3, "disagree": 0}}, "RPBE against r²SCAN+rVV10": {"on_each_member's_sign": {"agree": 3, "disagree": 0}, "on_each_pair's_order": {"agree": 3, "disagree": 0}, "mean_difference": -3.13, "mean_absolute_difference_as_percent_of_the_mean_size": 46.5, "mean_absolute_difference_in_changes_between_members_as_percent_of_their_mean_size": 38.7}, "rev-vdW-DF2 against r²SCAN+rVV10": {"on_each_member's_sign": {"agree": 3, "disagree": 0}, "on_each_pair's_order": {"agree": 3, "disagree": 0}, "mean_difference": -1.12, "mean_absolute_difference_as_percent_of_the_mean_size": 16.7, "mean_absolute_difference_in_changes_between_members_as_percent_of_their_mean_size": 3.9}, "HSE06 against r²SCAN+rVV10": {"on_each_member's_sign": {"agree": 3, "disagree": 0}, "on_each_pair's_order": {"agree": 3, "disagree": 0}, "mean_difference": -1.52, "mean_absolute_difference_as_percent_of_the_mean_size": 22.6, "mean_absolute_difference_in_changes_between_members_as_percent_of_their_mean_size": 16.0}}}]}